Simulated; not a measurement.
{"material": "Pnna BiTaO₄(110) on F-43m BAs(110)", "family": "junctions of semiconductors and insulators", "design": {"substrate": "BAs", "film": "BiTaO4", "fit": 1}, "method": "One abrupt interface between two stoichiometric slabs in vacuum, at 0 K, with the film strained to the substrate. Indices are on the axes of each space group's standard setting. Each crystal was relaxed beforehand in r²SCAN+rVV10 in VASP. The learned potential PET-MAD ranked its faces and endings, and with D3 chose the arrangement, and but for magnetic metals and some other magnets set the film's thinning and inner displacements and each slab's far face, which DFT holds as they are. r²SCAN+rVV10 in our DFT code (PAW, 480 eV, dipole correction) relaxed up to 6 Å on each side of the interface, and the same atoms of each slab alone, for up to three pairs of endings. The values are those of the pair with the highest work of separation less the cost of its two cuts, which is the potential's less what the bare slabs gain in DFT. Band edges are those of the unstrained bulk crystals in HSE06, plus any spin–orbit shift from r²SCAN in VASP, lined up by the atoms' potentials in each slab's middle, and followed to the interface along any field there.", "check_against_measurements": {"summary": "The valence offsets were compared with published measurements on 103 pairs, whatever face was measured, and the conduction offsets on 40, many of them derived from measured gaps. They were 0.91 and 0.93 eV off (root mean square). Half of the valence offsets were within 0.38 eV, but 19 missed by over 1 eV, and the worst by 3.9 eV. Sorted afterwards, those with a face that is said to be made neutral by a partly filled plane, or with a warning of a field, did no better than predicting no change, and those with a gap of over 6 eV were about 1.2 eV off. The work and the dipole are unchecked. About a fifth of the library was added after this comparison: most of its magnets, ordered alloys and semimetals, every crystal of over 24 atoms, and those with Pr, Nd or a noble gas.", "properties": {"valence offset": {"bar": "missed, with a mean error in a change of 0.92 eV, against a bar of 0.35 and 1.76 for predicting no change", "least_change_taken_as_resolved": "0.95 eV"}, "conduction offset": {"bar": "missed, with a mean error in a change of 0.70 eV, against a bar of 0.35 and 1.42 for predicting no change", "least_change_taken_as_resolved": "0.95 eV"}}}, "known_limit": "Our DFT code often warns that a k-mesh, which is shifted off Γ, lacks the crystal's symmetry. For 107 bulk crystals with that warning, the HSE06 gaps were within 0.1 eV of VASP's. Its effect on the slabs is untested.", "warnings": ["Nothing tests how far the two crystals would react in time, or whether this interface could be grown. Other faces, endings or oxygen contents can give very different values."], "caution": "Some of these results are doubtful; see the notes after them.", "substrate": {"formula": "BAs", "space_group": "F-43m", "lattice_lengths_A": [4.78, 4.78, 4.78], "face": "(110)", "cells_in_the_ending": 1, "outer_planes_before_relaxing": "BAs, BAs at 1.7 Å", "on_the_relaxed_bare_face": "each element's outermost atom lies at a depth of 0.0 Å for As and 0.5 Å for B", "hse06_gap_eV": 1.75, "r2scan_rvv10_gap_without_spin_orbit_coupling_eV": 1.34, "spin_orbit_coupling_included": true, "bare_ionisation_energy_eV": 5.45, "bare_electron_affinity_eV": 3.69}, "film": {"formula": "BiTaO4", "space_group": "Pnna", "lattice_lengths_A": [5.634, 11.756, 4.963], "face": "(110)", "cells_in_the_ending": 1, "outer_planes_before_relaxing": "O, O at 0.3 Å, TaO at 1.0 Å, O at 1.2 Å (the cut goes through a plane of O₂, and leaves it partly filled, with O)", "on_the_relaxed_bare_face": "each element's outermost atom lies at a depth of 0.0 Å for O, 0.9 Å for Ta and 1.2 Å for Bi", "note": "The lattice lengths are the unstrained crystal's, and the bare levels the strained film's.", "hse06_gap_eV": 4.21, "r2scan_rvv10_gap_without_spin_orbit_coupling_eV": 3.47, "spin_orbit_coupling_included": true, "bare_ionisation_energy_eV": 7.87, "bare_electron_affinity_eV": 3.66}, "fit": "1 cell of BiTaO₄(110) on 4 of BAs(110), with [001] along [001], in 64.6 Å² and 208 atoms; the film is strained by +3.7% and −3.7% in the plane and +0.4% along its normal", "values": {"valence_offset_eV": -3.51, "conduction_offset_eV": -1.05, "work_of_separation_J_per_m2": 1.92, "shortest_distance_across_A": 1.41, "interface_dipole_eV": -1.09, "alignment": "staggered (type II), with the lower conduction edge in BiTaO₄ and the higher valence edge in BAs"}, "standard_errors": {}, "definitions": {"valence_offset_eV": "The film's valence edge less the substrate's.", "conduction_offset_eV": "The film's conduction edge less the substrate's.", "work_of_separation_J_per_m2": "The energy to part the interface into two relaxed slabs, with the film still strained.", "shortest_distance_across_A": "The shortest distance between an atom of the substrate and one of the film.", "interface_dipole_eV": "How far joining raises the film's levels against the substrate's, from where a common vacuum level puts them."}, "search": ["the learned potential PET-MAD, with D3's dispersion, relaxed 32 placings of 2 pairs of endings, and has a work of separation of 2.02 J/m² for this one", "BAs ends, before relaxing and in one cell of its face, in BAs, BAs at 1.7 Å", "BiTaO₄ ends, before relaxing and in one cell of its face, in O, O at 0.3 Å, TaO at 1.0 Å, O at 1.2 Å (the cut goes through a plane of O₂, and leaves it partly filled, with O)"], "other_endings": ["in the same DFT with BiTaO₄ ending in O, O at 0.6 Å, O at 0.9 Å, Ta at 1.4 Å (the cut goes through a plane of TaO₂, and leaves it partly filled, with O), which ranks 0.14 J/m² behind: valence offset −2.60 eV, conduction offset −0.14 eV, dipole −0.50 eV and work of separation 1.59 J/m², with a bare ionisation energy of 7.55 eV for BiTaO₄ and O–B nearest across (its joined cell's furthest atom, of Bi, moved 1.70 Å; less sure, for a rearranged joined cell, a rearranged bare slab and the start of a reaction or of mixing)"], "bonding": "shortest distance across 1.41 Å (O–B, the film's atom first); contacts within 1.17 times their covalent radii and 0.7 Å of both atoms' shortest: O–B 4.6 per nm² at 1.41–1.43 Å, Ta–As 3.1 per nm² at 2.70–3.07 Å, Bi–As 3.1 per nm² at 2.77–2.91 Å", "structure": {"cell_A": [[0.0, 4.78, 0.0], [-13.521, 0.0, 0.0], [0.0, 0.0, 57.6]], "symbols": "B As B As B As B As B As B As B As B As B As B As B As B As B As B As B As B As B As B As B As B As B As B As B As B As B As B As B As B As B As B As B As B As B As B As B As B As B As B As B As B As B As B As B As B As B As B As B As B As B As B As B As B As B As B As B As B As O O Ta O O Bi Bi O O Ta O O O O Ta O O Bi Bi O O Ta O O O O Ta O O Bi Bi O O Ta O O O O Ta O O Bi Bi O O Ta O O O O Ta O O Bi Bi O O Ta O O O O Ta O O Bi Bi O O Ta O O O O Ta O O Bi Bi O O Ta O O O O Ta O O Bi Bi O O Ta O O", "substrate_atoms": 112, "positions_from_the_learned_potential_A": [[-8.45, 2.12, 7.41], [-10.14, 1.12, 6.88], [-10.14, 4.78, 8.71], [-8.45, 3.61, 8.72], [-8.45, 2.38, 10.42], [-10.14, 1.19, 10.41], [-10.14, 0.0, 12.1], [-8.45, 3.59, 12.1], [-8.45, 2.39, 13.79], [-10.14, 1.2, 13.79], [-10.14, 0.0, 15.48], [-8.45, 3.59, 15.48], [-8.45, 2.39, 17.17], [-10.14, 1.2, 17.17], [-10.14, 4.78, 18.86], [-8.45, 3.59, 18.86], [-8.45, 2.39, 20.55], [-10.14, 1.2, 20.55], [-10.14, 0.0, 22.24], [-8.45, 3.59, 22.24], [-8.45, 2.39, 23.93], [-10.14, 1.2, 23.93], [-10.12, 4.78, 25.61], [-8.44, 3.59, 25.65], [-8.45, 2.44, 27.41], [-10.14, 1.19, 27.28], [-10.36, 0.06, 29.04], [-8.46, 3.73, 29.12], [-5.07, 2.12, 7.41], [-6.76, 1.12, 6.88], [-6.76, 4.78, 8.71], [-5.07, 3.61, 8.72], [-5.07, 2.38, 10.42], [-6.76, 1.19, 10.41], [-6.76, 0.0, 12.1], [-5.07, 3.59, 12.1], [-5.07, 2.39, 13.79], [-6.76, 1.2, 13.79], [-6.76, 0.0, 15.48], [-5.07, 3.59, 15.48], [-5.07, 2.39, 17.17], [-6.76, 1.2, 17.17], [-6.76, 4.78, 18.86], [-5.07, 3.59, 18.86], [-5.07, 2.39, 20.55], [-6.76, 1.2, 20.55], [-6.76, 0.0, 22.24], [-5.07, 3.59, 22.24], [-5.07, 2.39, 23.93], [-6.76, 1.2, 23.93], [-6.77, 0.03, 25.68], [-5.09, 3.59, 25.65], [-5.1, 2.43, 27.39], [-6.76, 1.22, 27.43], [-6.58, 0.14, 29.3], [-5.03, 3.51, 29.2], [-1.69, 2.12, 7.41], [-3.38, 1.12, 6.88], [-3.38, 4.78, 8.71], [-1.69, 3.61, 8.72], [-1.69, 2.38, 10.42], [-3.38, 1.19, 10.41], [-3.38, 0.0, 12.1], [-1.69, 3.59, 12.1], [-1.69, 2.39, 13.79], [-3.38, 1.2, 13.79], [-3.38, 0.0, 15.48], [-1.69, 3.59, 15.48], [-1.69, 2.39, 17.17], [-3.38, 1.2, 17.17], [-3.38, 4.78, 18.86], [-1.69, 3.59, 18.86], [-1.69, 2.39, 20.55], [-3.38, 1.2, 20.55], [-3.38, 0.0, 22.24], [-1.69, 3.59, 22.24], [-1.69, 2.39, 23.93], [-3.38, 1.2, 23.93], [-3.4, 4.77, 25.61], [-1.71, 3.58, 25.59], [-1.69, 2.32, 27.23], [-3.42, 1.21, 27.3], [-3.38, 4.52, 28.67], [-1.67, 3.51, 28.89], [-11.83, 2.12, 7.41], [-0.0, 1.12, 6.88], [-0.0, 4.78, 8.71], [-11.83, 3.61, 8.72], [-11.83, 2.38, 10.42], [-13.52, 1.19, 10.41], [0.0, 0.0, 12.1], [-11.83, 3.59, 12.1], [-11.83, 2.39, 13.79], [0.0, 1.2, 13.79], [0.0, 0.0, 15.48], [-11.83, 3.59, 15.48], [-11.83, 2.39, 17.17], [0.0, 1.2, 17.17], [0.0, 4.78, 18.86], [-11.83, 3.59, 18.86], [-11.83, 2.39, 20.55], [0.0, 1.2, 20.55], [0.0, 0.0, 22.24], [-11.83, 3.59, 22.24], [-11.83, 2.39, 23.93], [0.0, 1.2, 23.93], [-0.0, 4.75, 25.56], [-11.82, 3.59, 25.58], [-11.83, 2.34, 27.21], [-13.51, 1.17, 27.18], [-13.5, 4.71, 28.79], [-11.89, 3.44, 28.89], [-8.35, 2.8, 50.72], [-11.11, 3.67, 50.64], [-9.39, 3.85, 49.76], [-2.24, 0.9, 49.35], [-4.97, 0.06, 49.54], [-6.24, 1.66, 49.21], [-12.7, 4.32, 49.46], [-8.08, 0.27, 48.96], [-11.0, 0.49, 48.62], [-3.33, 4.53, 48.52], [-9.64, 2.89, 48.18], [-1.79, 3.4, 48.18], [-12.54, 2.74, 48.08], [-4.64, 2.78, 47.84], [-11.01, 1.84, 47.23], [-3.46, 0.55, 46.83], [-6.37, 1.08, 47.06], [-7.85, 4.42, 46.67], [-1.21, 2.01, 46.81], [-9.44, 1.05, 46.28], [-12.28, 0.75, 46.22], [-4.8, 1.96, 46.07], [-11.1, 3.06, 45.64], [-3.04, 2.68, 45.51], [-0.48, 3.52, 45.39], [-6.0, 3.19, 45.24], [-12.31, 4.3, 44.76], [-4.86, 0.72, 44.57], [-7.69, 0.33, 44.48], [-9.25, 1.79, 44.15], [-2.51, 4.18, 44.14], [-10.72, 0.3, 43.79], [-0.02, 0.72, 43.69], [-6.15, 4.29, 43.51], [-12.42, 3.17, 43.06], [-4.37, 3.5, 42.95], [-1.81, 2.69, 42.78], [-7.28, 3.03, 42.66], [-0.04, 1.92, 42.21], [-6.16, 0.69, 42.02], [-8.98, 1.12, 41.93], [-10.46, 4.41, 41.57], [-3.68, 2.02, 41.58], [-12.01, 1.09, 41.23], [-1.32, 0.7, 41.15], [-7.4, 1.9, 40.96], [-0.15, 3.02, 40.5], [-5.63, 2.69, 40.4], [-3.07, 3.51, 40.22], [-8.55, 3.18, 40.12], [-1.31, 4.3, 39.66], [-7.38, 0.72, 39.47], [-10.22, 0.33, 39.39], [-11.78, 1.79, 39.05], [-5.03, 4.18, 39.04], [-13.25, 0.3, 38.69], [-2.55, 0.72, 38.59], [-8.67, 4.29, 38.41], [-1.43, 3.17, 37.96], [-6.9, 3.5, 37.85], [-4.33, 2.69, 37.68], [-9.8, 3.03, 37.56], [-2.56, 1.92, 37.11], [-8.69, 0.69, 36.92], [-11.51, 1.12, 36.83], [-12.99, 4.41, 36.47], [-6.21, 2.02, 36.48], [-1.01, 1.09, 36.13], [-3.85, 0.7, 36.05], [-9.9, 1.88, 35.9], [-2.72, 3.05, 35.34], [-8.17, 2.69, 35.22], [-5.57, 3.5, 35.02], [-11.12, 3.04, 34.87], [-3.83, 4.34, 34.54], [-9.84, 0.55, 34.54], [-12.81, 0.22, 34.31], [-0.64, 1.94, 34.15], [-7.54, 4.18, 33.82], [-2.28, 0.53, 33.68], [-5.09, 0.77, 33.3], [-11.08, 4.3, 33.36], [-3.88, 3.23, 32.68], [-9.4, 3.62, 32.6], [-6.74, 2.84, 32.28], [-12.19, 3.57, 31.93], [-4.94, 1.93, 31.84], [-11.19, 1.25, 32.48], [-0.5, 1.68, 32.0], [-1.81, 4.71, 31.55], [-8.51, 1.96, 31.22], [-3.51, 1.04, 30.93], [-6.45, 0.95, 30.47], [-12.26, 1.83, 31.02], [-10.71, 0.96, 30.06], [-13.48, 0.72, 29.97]], "relaxed_positions_A": [[-8.45, 2.12, 7.41], [-10.14, 1.12, 6.88], [-10.14, 4.78, 8.71], [-8.45, 3.61, 8.72], [-8.45, 2.38, 10.42], [-10.14, 1.19, 10.41], [-10.14, 0.0, 12.1], [-8.45, 3.59, 12.1], [-8.45, 2.39, 13.79], [-10.14, 1.2, 13.79], [-10.14, 0.0, 15.48], [-8.45, 3.59, 15.48], [-8.45, 2.39, 17.17], [-10.14, 1.2, 17.17], [-10.14, 4.78, 18.86], [-8.45, 3.59, 18.86], [-8.45, 2.39, 20.55], [-10.14, 1.2, 20.55], [-10.14, 0.0, 22.24], [-8.45, 3.59, 22.24], [-8.45, 2.39, 23.93], [-10.14, 1.2, 23.93], [-10.11, 4.78, 25.61], [-8.43, 3.59, 25.66], [-8.45, 2.45, 27.42], [-10.13, 1.19, 27.29], [-10.36, 0.07, 29.06], [-8.46, 3.75, 29.16], [-5.07, 2.12, 7.41], [-6.76, 1.12, 6.88], [-6.76, 4.78, 8.71], [-5.07, 3.61, 8.72], [-5.07, 2.38, 10.42], [-6.76, 1.19, 10.41], [-6.76, 0.0, 12.1], [-5.07, 3.59, 12.1], [-5.07, 2.39, 13.79], [-6.76, 1.2, 13.79], [-6.76, 0.0, 15.48], [-5.07, 3.59, 15.48], [-5.07, 2.39, 17.17], [-6.76, 1.2, 17.17], [-6.76, 4.78, 18.86], [-5.07, 3.59, 18.86], [-5.07, 2.39, 20.55], [-6.76, 1.2, 20.55], [-6.76, 0.0, 22.24], [-5.07, 3.59, 22.24], [-5.07, 2.39, 23.93], [-6.76, 1.2, 23.93], [-6.76, 0.03, 25.68], [-5.09, 3.59, 25.66], [-5.08, 2.43, 27.39], [-6.75, 1.23, 27.45], [-6.56, 0.15, 29.33], [-5.01, 3.52, 29.24], [-1.69, 2.12, 7.41], [-3.38, 1.12, 6.88], [-3.38, 4.78, 8.71], [-1.69, 3.61, 8.72], [-1.69, 2.38, 10.42], [-3.38, 1.19, 10.41], [-3.38, 0.0, 12.1], [-1.69, 3.59, 12.1], [-1.69, 2.39, 13.79], [-3.38, 1.2, 13.79], [-3.38, 0.0, 15.48], [-1.69, 3.59, 15.48], [-1.69, 2.39, 17.17], [-3.38, 1.2, 17.17], [-3.38, 4.78, 18.86], [-1.69, 3.59, 18.86], [-1.69, 2.39, 20.55], [-3.38, 1.2, 20.55], [-3.38, 0.0, 22.24], [-1.69, 3.59, 22.24], [-1.69, 2.39, 23.93], [-3.38, 1.2, 23.93], [-3.4, 4.77, 25.6], [-1.7, 3.58, 25.6], [-1.69, 2.32, 27.23], [-3.41, 1.21, 27.29], [-3.38, 4.53, 28.65], [-1.67, 3.5, 28.92], [-11.83, 2.12, 7.41], [-0.0, 1.12, 6.88], [-0.0, 4.78, 8.71], [-11.83, 3.61, 8.72], [-11.83, 2.38, 10.42], [-13.52, 1.19, 10.41], [0.0, 0.0, 12.1], [-11.83, 3.59, 12.1], [-11.83, 2.39, 13.79], [0.0, 1.2, 13.79], [0.0, 0.0, 15.48], [-11.83, 3.59, 15.48], [-11.83, 2.39, 17.17], [0.0, 1.2, 17.17], [0.0, 4.78, 18.86], [-11.83, 3.59, 18.86], [-11.83, 2.39, 20.55], [0.0, 1.2, 20.55], [0.0, 0.0, 22.24], [-11.83, 3.59, 22.24], [-11.83, 2.39, 23.93], [0.0, 1.2, 23.93], [-0.0, 4.75, 25.56], [-11.81, 3.59, 25.59], [-11.83, 2.34, 27.21], [-13.51, 1.16, 27.18], [-13.52, 4.72, 28.8], [-11.9, 3.46, 28.9], [-8.36, 2.82, 50.75], [-11.12, 3.69, 50.67], [-9.4, 3.88, 49.79], [-2.25, 0.92, 49.38], [-4.98, 0.08, 49.57], [-6.25, 1.68, 49.24], [-12.71, 4.35, 49.49], [-8.09, 0.3, 48.99], [-11.01, 0.52, 48.65], [-3.34, 4.55, 48.55], [-9.65, 2.91, 48.21], [-1.8, 3.43, 48.2], [-12.55, 2.76, 48.11], [-4.65, 2.81, 47.86], [-11.02, 1.86, 47.26], [-3.47, 0.57, 46.86], [-6.38, 1.11, 47.09], [-7.86, 4.44, 46.7], [-1.22, 2.04, 46.84], [-9.45, 1.07, 46.31], [-12.29, 0.77, 46.25], [-4.81, 1.98, 46.1], [-11.11, 3.09, 45.67], [-3.05, 2.71, 45.54], [-0.49, 3.54, 45.41], [-6.0, 3.21, 45.27], [-12.32, 4.32, 44.79], [-4.87, 0.74, 44.59], [-7.7, 0.35, 44.51], [-9.26, 1.81, 44.18], [-2.52, 4.2, 44.17], [-10.73, 0.32, 43.82], [-0.03, 0.75, 43.72], [-6.16, 4.31, 43.54], [-12.43, 3.19, 43.08], [-4.38, 3.53, 42.97], [-1.82, 2.71, 42.8], [-7.29, 3.05, 42.69], [-0.05, 1.94, 42.24], [-6.17, 0.71, 42.05], [-8.99, 1.14, 41.96], [-10.47, 4.43, 41.6], [-3.69, 2.04, 41.61], [-12.02, 1.11, 41.26], [-1.33, 0.72, 41.18], [-7.41, 1.92, 40.99], [-0.16, 3.05, 40.53], [-5.64, 2.71, 40.43], [-3.08, 3.53, 40.25], [-8.56, 3.2, 40.15], [-1.32, 4.32, 39.69], [-7.39, 0.74, 39.5], [-10.23, 0.35, 39.41], [-11.79, 1.81, 39.08], [-5.04, 4.2, 39.07], [-13.26, 0.32, 38.72], [-2.56, 0.75, 38.62], [-8.68, 4.31, 38.44], [-1.43, 3.19, 37.99], [-6.91, 3.53, 37.88], [-4.34, 2.71, 37.71], [-9.81, 3.05, 37.59], [-2.57, 1.94, 37.14], [-8.7, 0.71, 36.95], [-11.52, 1.14, 36.86], [-13.0, 4.43, 36.5], [-6.22, 2.04, 36.51], [-1.02, 1.11, 36.16], [-3.86, 0.72, 36.08], [-9.9, 1.91, 35.89], [-2.71, 3.07, 35.39], [-8.17, 2.69, 35.25], [-5.58, 3.52, 35.08], [-11.12, 3.07, 34.92], [-3.82, 4.36, 34.54], [-9.84, 0.57, 34.57], [-12.81, 0.23, 34.36], [-0.65, 1.95, 34.15], [-7.51, 4.18, 33.84], [-2.29, 0.55, 33.74], [-5.1, 0.77, 33.34], [-11.09, 4.31, 33.36], [-3.88, 3.22, 32.74], [-9.4, 3.61, 32.64], [-6.73, 2.84, 32.32], [-12.22, 3.56, 31.99], [-4.92, 1.91, 31.85], [-11.21, 1.25, 32.51], [-0.52, 1.7, 32.02], [-1.77, 4.68, 31.58], [-8.49, 1.94, 31.26], [-3.48, 1.03, 31.0], [-6.42, 0.95, 30.5], [-12.27, 1.82, 31.02], [-10.73, 0.96, 30.09], [-13.5, 0.73, 29.99]], "largest_force_eV_per_A": 0.049}, "notes_on_the_results": {"warnings": ["BiTaO₄'s bare levels, and so the dipole, are those of its partly filled plane, and may be far from a real surface's. So may the line-up, where the crystals hardly bond.", "The joined cell has rearranged, moving an atom of O in BiTaO₄ by 2.5 Å, and another search could end elsewhere."]}, "run_times": ["structure search with the learned potential PET-MAD and D3 (208 atoms): 818 s on 16 vCPUs (Intel Xeon).", "r²SCAN+rVV10 potentials and edges of a bulk crystal in our DFT code, 2 runs (2 to 24 atoms): 4 to 6 s each on 16 vCPUs (AMD EPYC).", "HSE06 band edges of a bulk crystal in our DFT code (2 atoms): 8 s on 16 vCPUs (Intel Xeon).", "HSE06 band edges of a bulk crystal in our DFT code (24 atoms): 16 s on 60 vCPUs (AMD EPYC).", "r²SCAN+rVV10 relaxation of a slab in our DFT code, 5 runs (96 to 208 atoms): 77 to 1,951 s each on 16 vCPUs (AMD EPYC, Intel Xeon).", "r²SCAN+rVV10 single point of a slab in our DFT code, 5 runs (96 to 208 atoms): 63 to 393 s each on 16 vCPUs (AMD EPYC)."]}